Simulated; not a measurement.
{"property": "segregation of a dopant, solute or vacancy to a planar fault", "host": "NiAl", "host_structure": "B2", "fault": "antiphase boundary on (1 1 0), with a shift of 1/2[1 -1 1]", "guest": "Pt on a site of Al", "series": ["Guests on sites of Al at the antiphase boundary on (1 1 0), with a shift of 1/2[1 -1 1] in B2 NiAl"], "definition": "A segregation energy is that of the cell with the guest at a site, less that with it at the reference, 11.2 Å from the fault's middle. A negative one means that the fault binds the guest. As the clean fault relaxed, its two sides moved 0.8 Å sideways from the ideal structure's.", "method": "r²SCAN, with plane waves and PAW, in a fixed periodic cell of 144 sites, in which the faults lie 24 Å apart and the guest 8.1 Å from its images. The learned potential PET-MAD, which knows no charge, relaxed 15 starts, with the guest or its neighbours pushed off each site. r²SCAN relaxed every atom, from each ideal site, keeping each start's symmetry. The plane waves faded out smoothly about a cutoff of 570 eV, with Gaussian smearing of 0.2 eV, and energies are taken to zero width. It was relaxed on 3×3×1 k-points, and its energy is on 9×8×2. The DFT code's search for lower electronic states ran on each final structure, on the coarser mesh, and included magnetic ones. PBEsol and RPBE repeated the main sites as single points on r²SCAN's structures, at 360 and 360 eV. The structures were scaled by 0.999 for PBEsol and 1.018 for RPBE, which brings the pure host to that functional's own volume. There is no spin–orbit coupling, and no vibration or temperature. Neighbours are listed out to 3.03 Å, or to 1.22 times the nearest one's distance if that is more.", "known_errors": "These segregation energies haven't been checked against measurements. Wider or longer cells, or denser k-meshes, moved the energies of ten substitutional solutes in nonmagnetic elemental metals by 0.005 eV (5%) on average, and at most by 0.02. Larger cells weren't tried in compounds. A search with three times the starts and no symmetry changed one of 13 cases drawn at random, none of them an interstitial, by over 0.01 eV. That was Ni in TiN, by 0.06, which can leave its site in several directions. A metal's expansion is an estimate, corrected by the finer mesh's stress and a guessed stiffness, and can differ by 0.05 Å from its relaxed structure's.", "doubts": ["Some of these results are doubtful; see the notes after them."], "segregation_energy_on_the_site_nearest_the_fault's_middle_eV": {"r2SCAN": -0.345, "PBEsol": -0.282, "RPBE": -0.272}, "agreement": "The methods agree on the sign. They span 0.073, or 24% of their mean size.", "sites": [{"height_ang": -1.08, "segregation_energy_eV": {"r2SCAN": -0.345, "PBEsol": -0.282, "RPBE": -0.272}, "r2SCAN": {"without_the_guest": {"neighbours_ang": "2 Ni at 2.449, 2 Ni at 2.477, 2 Ni at 2.484, 1 Ni at 2.497, 2 Al at 2.736, 2 Al at 2.827, 2 Al at 2.864", "bader_charge_e": 1.84}, "neighbours_ang": "2 Al at 2.575, 1 Ni at 2.587, 4 Ni at 2.601, 2 Ni at 2.649, 1 Al at 2.743, 2 Al at 2.792, 1 Al at 2.849", "move_off_the_site_ang": 0.13, "bader_charge_e": -1.78, "segregation_on_the_coarser_mesh_eV": -0.276}}, {"height_ang": -3.05, "segregation_energy_eV": {"r2SCAN": 0.02, "PBEsol": 0.014, "RPBE": 0.027}, "r2SCAN": {"without_the_guest": {"neighbours_ang": "2 Ni at 2.468, 6 Ni at 2.481, 2 Al at 2.827, 3 Al at 2.863, 1 Al at 2.890", "bader_charge_e": 1.96}, "neighbours_ang": "2 Ni at 2.589, 4 Ni at 2.600, 2 Ni at 2.610, 2 Al at 2.706, 1 Al at 2.755, 2 Al at 2.796, 1 Al at 2.906", "move_off_the_site_ang": 0.05, "bader_charge_e": -1.49, "segregation_on_the_coarser_mesh_eV": 0.086}}, {"height_ang": -5.09, "segregation_energy_eV": {"r2SCAN": -0.027}, "r2SCAN": {"without_the_guest": {"neighbours_ang": "4 Ni at 2.478, 4 Ni at 2.482, 3 Al at 2.859, 2 Al at 2.864, 1 Al at 2.890", "bader_charge_e": 1.93}, "neighbours_ang": "3 Ni at 2.598, 5 Ni at 2.604, 1 Al at 2.733, 1 Al at 2.748, 1 Al at 2.779, 2 Al at 2.793, 1 Al at 2.870", "move_off_the_site_ang": 0.04, "bader_charge_e": -1.49, "segregation_on_the_coarser_mesh_eV": 0.009}}, {"height_ang": -9.14, "segregation_energy_eV": {"r2SCAN": 0.04}, "r2SCAN": {"without_the_guest": {"neighbours_ang": "8 Ni at 2.479, 5 Al at 2.864, 1 Al at 2.869", "bader_charge_e": 1.94}, "neighbours_ang": "3 Ni at 2.602, 4 Ni at 2.607, 1 Ni at 2.610, 1 Al at 2.762, 2 Al at 2.776, 2 Al at 2.788, 1 Al at 2.798", "move_off_the_site_ang": 0.0, "bader_charge_e": -1.49, "segregation_on_the_coarser_mesh_eV": 0.063}}, {"height_ang": -11.16, "role": "the reference", "stands_at_eV": 0.0, "r2SCAN": {"without_the_guest": {"neighbours_ang": "8 Ni at 2.481, 6 Al at 2.864", "bader_charge_e": 1.94}, "neighbours_ang": "4 Ni at 2.603, 4 Ni at 2.609, 2 Al at 2.773, 2 Al at 2.779, 2 Al at 2.791", "move_off_the_site_ang": 0.0, "bader_charge_e": -1.49}}], "relaxation_volume_at_the_reference_from_the_cell's_pressure_r2SCAN_ang3": 2.8, "clean_fault_r2SCAN": {"energy_mJ_per_m2": 550, "expansion_along_the_normal_ang": 0.09, "volume_for_each_site_ang3": 11.79}, "perfect_crystal_r2SCAN": {"space_group": "Pm-3m (221)", "unstrained_cell_to_which_the_indices_refer": {"a_ang": 2.864, "b_ang": 2.864, "c_ang": 2.864, "alpha": 90.0, "beta": 90.0, "gamma": 90.0}, "bulk_modulus_at_fixed_shape_and_sites_GPa": 176}, "structures_r2SCAN": {"about": "The atoms are those nearest the guest, in Å from it, with z along the fault's normal.", "cell_ang": [[0.0, 8.1, 0.0], [-8.592, 0.0, 0.0], [-1.432, -2.842, 24.389]], "at_a_height_of_-1.08_ang": ["Pt 0.000 0.000 0.000", "Al -1.399 -0.668 2.056", "Al 1.400 -0.669 2.055", "Ni 0.002 1.464 2.133", "Ni -1.471 2.143 -0.025", "Ni 1.471 2.143 -0.025", "Ni -1.554 -2.087 -0.023", "Ni 1.555 -2.088 -0.021", "Ni 1.463 0.065 -2.206", "Ni -1.463 0.064 -2.207", "Al 0.000 -1.915 -1.964", "Al 2.788 0.065 -0.127", "Al -2.789 0.066 -0.128", "Al 0.000 2.034 -1.996", "Ni 0.001 -2.699 2.066", "Ni -2.844 1.346 2.062", "Ni 2.846 1.345 2.063", "Al -0.001 -3.986 -0.089", "Al 2.866 -1.971 -2.076", "Al -2.866 -1.971 -2.076", "Al -2.867 2.088 -2.070", "Al 2.868 2.087 -2.071", "Ni 0.001 -0.681 4.088", "Al 0.001 0.088 -4.151", "Al -1.450 3.411 2.113", "Al 1.453 3.411 2.113", "Ni 2.900 -2.701 2.091", "Ni -2.898 -2.701 2.092", "Al -1.434 1.354 4.081", "Al 1.436 1.354 4.082"], "at_the_reference": ["Pt 0.000 0.000 0.000", "Ni 1.516 2.114 0.001", "Ni -1.517 -2.114 0.003", "Ni 1.518 -2.115 0.004", "Ni -1.518 2.116 0.000", "Ni 1.509 -0.004 2.126", "Ni -1.510 0.005 -2.126", "Ni -1.509 -0.004 2.129", "Ni 1.511 0.005 -2.129", "Al 0.000 -1.959 -1.962", "Al 0.000 1.962 1.961", "Al 0.000 -1.966 1.963", "Al 0.000 1.967 -1.964", "Al 2.791 0.000 0.001", "Al -2.791 0.001 0.001", "Al 0.000 -4.050 0.001", "Al 2.876 -2.029 -2.039", "Al -2.876 -2.029 -2.040", "Al 0.000 0.005 -4.069", "Al 2.876 2.031 2.039", "Al -2.876 2.030 2.039", "Al 2.877 -2.035 2.040", "Al -2.877 -2.035 2.040", "Al 2.877 2.037 -2.041", "Al -2.877 2.037 -2.040", "Al -0.001 0.004 4.074"]}, "notes_on_the_results": {"doubts": ["The two farthest sites differ by 0.040 eV, or 12% of the largest energy near the fault, so the reference is that uncertain."]}, "run_times": ["r²SCAN relaxation of the perfect crystal, in the DFT code (2 atoms): 16 s on 8 vCPUs (AMD EPYC).", "a search of a boundary's structures on the learned potential PET-MAD (24 atoms): 40 s on 16 vCPUs (AMD EPYC).", "r²SCAN relaxation of a fault, with single points of it and of the perfect crystal, in the DFT code (24 atoms): 543 s on 16 vCPUs (AMD EPYC).", "a search of a guest's sites and forms on the learned potential PET-MAD (144 atoms): 66 s on 16 vCPUs (AMD EPYC).", "r²SCAN runs of the wide cell without a guest, in the DFT code, 2 runs (144 atoms): 477 to 497 s each on 16 vCPUs (AMD EPYC).", "r²SCAN relaxation and single point of a guest at one site, in the DFT code, 5 runs (144 atoms): 1,126 to 2,136 s each on 32 vCPUs (AMD EPYC, Intel Xeon).", "PBEsol search for the perfect crystal's volume, in the DFT code (2 atoms): 5 s on 8 vCPUs (AMD EPYC).", "PBEsol single points on r²SCAN's structures, in the DFT code, 3 runs (144 atoms): 602 to 669 s each on 16 vCPUs (AMD EPYC, Intel Xeon).", "RPBE search for the perfect crystal's volume, in the DFT code (2 atoms): 7 s on 8 vCPUs (AMD EPYC).", "RPBE single points on r²SCAN's structures, in the DFT code, 3 runs (144 atoms): 791 to 1,022 s each on 16 vCPUs (AMD EPYC, Intel Xeon)."]}